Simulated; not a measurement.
{"series": "Adsorption of compounds of B on Si(111), with one H on each top Si atom", "what_changes": "the ligands", "about": "These values are gathered from the members' own records, and the series may have further members that aren't given here. A pair of members is compared in the methods that have both. The methods disagree on it if two put it in opposite orders, each by more than any stated margin, and it's otherwise too close to tell if one is within that margin. Signs are counted likewise. A percentage is null where the mean size is within the margin. Agreement between methods doesn't show that they're right.", "quantities": [{"quantity": "adsorption energy, in eV", "methods_and_checks": ["Plane-wave PAW DFT, with one adsorbate in a periodic slab's cell. A learned potential proposed the poses, r²SCAN+rVV10 relaxed the best, and the other functionals took its lowest structure, which they relaxed again on metals and left as it was elsewhere, so another form may be lower in them. Each value is for the lowest structure found in which the adsorbate stays whole, counted from the clean slab and the free adsorbate, and is negative for binding. A member that reacted in every start, or in effect in its lowest structure, is missing. Reactions weren't searched for and no barrier was calculated, so a member with no remark on a lower product may be only metastable too. Members can also differ in their cell, as each one's coverage shows, and unlike surfaces in their slab's thickness and in how fully they're ended."], "members": [{"member": "BH3", "note": "0.9 per nm²; B bonded to the surface's H at 1.29 Å; counted from the monomer, though its vapour can be largely dimers; its class is unchecked against measurements", "r²SCAN+rVV10": -0.83, "rev-vdW-DF2": -0.79, "RPBE-D3": -0.76, "HSE06-D3": -0.89, "ωB97M-V": -0.65}, {"member": "BF3", "note": "0.9 per nm²; no bond to the surface; its class is unchecked against measurements", "r²SCAN+rVV10": -0.17, "rev-vdW-DF2": -0.14, "RPBE-D3": -0.12, "HSE06-D3": -0.16, "ωB97M-V": -0.17}, {"member": "BCl3", "note": "0.9 per nm²; no bond to the surface; its class is unchecked against measurements", "r²SCAN+rVV10": -0.24, "rev-vdW-DF2": -0.26, "RPBE-D3": -0.25, "HSE06-D3": -0.35, "ωB97M-V": -0.31}, {"member": "BMe3", "note": "0.9 per nm²; no bond to the surface; its class is unchecked against measurements", "r²SCAN+rVV10": -0.25, "rev-vdW-DF2": -0.28, "RPBE-D3": -0.27, "HSE06-D3": -0.34, "ωB97M-V": -0.31}], "agreement": {"margin": 0.05, "all methods": {"on_each_member's_sign": {"agree": 4, "disagree": 0}, "on_each_pair's_order": {"agree": 5, "disagree": 0, "too_close_to_tell": 1}}, "rev-vdW-DF2 against r²SCAN+rVV10": {"on_each_member's_sign": {"agree": 4, "disagree": 0}, "on_each_pair's_order": {"agree": 5, "disagree": 0, "too_close_to_tell": 1}, "mean_difference": 0.005, "mean_absolute_difference_as_percent_of_the_mean_size": 8.1, "mean_absolute_difference_in_changes_between_members_as_percent_of_their_mean_size": 13.1}, "RPBE-D3 against r²SCAN+rVV10": {"on_each_member's_sign": {"agree": 4, "disagree": 0}, "on_each_pair's_order": {"agree": 5, "disagree": 0, "too_close_to_tell": 1}, "mean_difference": 0.0225, "mean_absolute_difference_as_percent_of_the_mean_size": 10.1, "mean_absolute_difference_in_changes_between_members_as_percent_of_their_mean_size": 16.6}, "HSE06-D3 against r²SCAN+rVV10": {"on_each_member's_sign": {"agree": 4, "disagree": 0}, "on_each_pair's_order": {"agree": 5, "disagree": 0, "too_close_to_tell": 1}, "mean_difference": -0.0625, "mean_absolute_difference_as_percent_of_the_mean_size": 18.1, "mean_absolute_difference_in_changes_between_members_as_percent_of_their_mean_size": 19.6}, "ωB97M-V against r²SCAN+rVV10": {"on_each_member's_sign": {"agree": 4, "disagree": 0}, "on_each_pair's_order": {"agree": 5, "disagree": 0, "too_close_to_tell": 1}, "mean_difference": 0.0125, "mean_absolute_difference_as_percent_of_the_mean_size": 20.8, "mean_absolute_difference_in_changes_between_members_as_percent_of_their_mean_size": 40.7}}}]}